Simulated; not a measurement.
{"formula": "Li2Pd(IO3)6", "space_group": "P3", "property": "Bader charges", "method": {"name": "r²SCAN, with Bader's analysis of the density", "program": "our DFT code", "known_error": "In our tests on over 100 crystals, our DFT code's and VASP's mean charges of an element differed by 0.01 e in the median, and by about 0.3 e at most, in perchlorates, where our DFT code's match a calculation with all the electrons."}, "notes": ["Sites are numbered by element in the order of the structure's list, and are given only where an element's atoms differ by 0.05 e or more.", "A Bader charge is not an oxidation state: in a salt it's usually smaller, and in an alloy it also counts how the atoms share the space.", "Our own script averages the atoms' charges, and gives any maximum of the density on a bond between two like atoms of a non-metal or metalloid to those atoms.", "The values leave out spin–orbit coupling.", "The remaining notes are on the crystal's structure and ground state.", "In our tests on compounds of Rh, Ir, Pd, Pt or Au with oxygen or a halogen, the gap in r²SCAN was typically 30 to 50% narrower than HSE06's, which may itself be too wide."], "structure": {"cell": {"a": 9.272, "c": 5.272}, "sites": [["Li", "1a", 0, 0, 0], ["Li", "1b", "1/3", "2/3", 0.4562], ["Pd", "1c", "2/3", "1/3", 0.551], ["I", "3d", 0.0063, 0.3609, 0.9126], ["I", "3d", 0.3057, 0.3021, 0.4242], ["O", "3d", 0.0568, 0.2149, 0.7749], ["O", "3d", 0.1137, 0.5343, 0.6997], ["O", "3d", 0.1715, 0.7231, 0.2347], ["O", "3d", 0.2192, 0.123, 0.2186], ["O", "3d", 0.4637, 0.2089, 0.7636], ["O", "3d", 0.5299, 0.3875, 0.322]], "relaxed_in": "r²SCAN", "starting_structure": "a guess, made by putting other elements into another crystal's structure, and relaxing or resizing it with learned potentials"}, "values": {"mean_charges_e": {"Li": 0.92, "Pd": 1.59, "I": 2.7, "O": -1.09}, "charges_of_unlike_sites_e": {"O1": -1.12, "O2": -1.13, "O3": -1.13, "O4": -1.14, "O5": -1.04, "O6": -0.99}, "mean_basin_volumes_Å3": {"Li": 3.2, "Pd": 10.8, "I": 16.3, "O": 15.4}}, "ground_state": {"method": "r²SCAN", "program": "our DFT code", "energy_above_hull_meV_per_atom": 0, "magnetic_order": "none"}, "run_times": {"this_property": ["Our DFT code, r²SCAN single point with Bader charges (27 atoms, 112 k-points): 27 s on 16 vCPUs (Intel Xeon)."]}}